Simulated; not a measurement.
{"formula": "LaPdPt4", "space_group": "P-6m2", "property": "Bader charges", "method": {"name": "r²SCAN, with Bader's analysis of the density", "program": "our DFT code", "known_error": "In our tests on over 100 crystals, our DFT code's and VASP's mean charges of an element differed by 0.01 e in the median, and by about 0.3 e at most, in perchlorates, where our DFT code's match a calculation with all the electrons."}, "notes": ["A Bader charge is not an oxidation state: in a salt it's usually smaller, and in an alloy it also counts how the atoms share the space.", "Our own script averages the atoms' charges, and gives any maximum of the density on a bond between two like atoms of a non-metal or metalloid to those atoms.", "Electrons between the atoms, as in an electride, count as an atom's unless the density has a maximum there.", "The values leave out spin–orbit coupling."], "values": {"mean_charges_e": {"La": 1.79, "Pd": -0.16, "Pt": -0.41}, "mean_basin_volumes_Å3": {"La": 20.1, "Pd": 15.8, "Pt": 18.9}}, "structure": {"cell": {"a": 5.393, "c": 4.427}, "sites": [["La", "1a", 0, 0, 0], ["Pd", "1c", "1/3", "2/3", 0], ["Pt", "1e", "2/3", "1/3", 0], ["Pt", "3k", 0.4996, 0.5004, 0.5]], "relaxed_in": "r²SCAN", "starting_structure": "a guess, made by putting other elements into another crystal's structure, and relaxing or resizing it with learned potentials"}, "ground_state": {"method": "r²SCAN", "program": "our DFT code", "energy_above_hull_meV_per_atom": 0, "magnetic_order": "none"}, "run_times": {"this_property": ["Our DFT code, r²SCAN single point with Bader charges (6 atoms, 891 k-points): 26 s on 4 vCPUs (AMD EPYC)."]}}